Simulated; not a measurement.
{"formula": "Pt15ZnSn4", "space_group": "P4/mmm", "property": "plasma frequency and Fermi velocity", "method": {"name": "r²SCAN", "program": "The DFT code and BoltzTraP2 26.3.1", "known_error": "In our tests on 28 metals, its plasma frequencies missed the measured ones by 13% in the median and were mostly too high, most of all in the magnets Fe and FeSn, at 1.7 and 2.6 times the measured."}, "notes": ["BoltzTraP2 interpolated the bands from 180 irreducible k-points. The sums over the Fermi surface are at 300 K, without spin–orbit coupling. The plasma frequency is Drude's, unscreened. All electrons are taken to have one mean free path λ, which isn't calculated. Correlations that make electrons heavier are left out."], "values": {"plasma_frequency_eV": 1.98, "rms_fermi_velocity_1e5_m_per_s": 2.35, "resistivity_times_mean_free_path_1e-16_ohm_m2": 32.6, "lowest_plasma_frequency_eV": 1.21, "highest_plasma_frequency_eV": 2.27, "resistivity_times_mean_free_path_along_best_axis_1e-16_ohm_m2": 25.8, "resistivity_times_mean_free_path_along_worst_axis_1e-16_ohm_m2": 68.5}, "structure": {"cell": {"a": 3.999, "c": 19.995}, "sites": [["Pt", "1a", 0, 0, 0], ["Pt", "2e", 0, 0.5, 0.5], ["Pt", "2g", 0, 0, 0.1974], ["Pt", "2g", 0, 0, 0.3991], ["Pt", "4i", 0, 0.5, 0.0941], ["Pt", "4i", 0, 0.5, 0.2974], ["Zn", "1c", 0.5, 0.5, 0], ["Sn", "2h", 0.5, 0.5, 0.1923], ["Sn", "2h", 0.5, 0.5, 0.3976]], "relaxed_in": "r²SCAN", "starting_structure": "a guess, made by putting other elements into another crystal's structure, and relaxing or resizing it with learned potentials"}, "ground_state": {"method": "r²SCAN", "program": "dft", "energy_above_hull_meV_per_atom": 0, "magnetic_order": "none"}, "notes_on_the_results": {"notes": ["The plasma frequency is 2.27 eV in the ab plane and 1.21 along c, with a root mean square of 1.98. On their own k-mesh, these sums have 0.43 states per eV and atom at the Fermi level.", "The resistivity times λ is 25.8 × 10⁻¹⁶ Ω m² in the ab plane and 68.5 along c, with a harmonic mean of 32.6."]}, "run_times": {"this_property": ["r²SCAN single point with band energies, 5 runs (20 atoms, 144 k-points): from 23 s (bands at 84 k-points) to 66 s (bands at 320 k-points) on 16 vCPUs, summing to 2.9 min.", "BoltzTraP2, band interpolation and Boltzmann transport, 3 runs (20 atoms, 12 bands): from 2 s (40 irreducible k-points) to 4 s (180 irreducible k-points) on 4 vCPUs (Intel Xeon), summing to 9 s.", "Together these used 48 vCPU-minutes."]}}